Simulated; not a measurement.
{"material": "amorphous Si₅₃Sr₃₉Ti₈ oxide", "family": "silicate, aluminate and oxynitride glasses", "design": {"Al": 0, "Mg": 0, "Sr": 39, "La": 0, "Y": 0, "Sc": 0, "Ta": 0, "Ti": 8, "nitrogen": 0}, "nominal_atomic_percent": {"Si": 20.31, "Sr": 14.94, "Ti": 3.06, "O": 61.69}, "method": "One small cell of this glass, which a learned potential quenched from the melt. r²SCAN in the DFT code relaxed the atoms without spin, in a cell whose volume the potential had set, and HSE06 was run on the result. A gap lies between a cell's highest filled and lowest empty levels at Γ, so tail and defect states count. The formation energy is from the elements' crystals and O₂ and N₂ molecules, with no correction. The quench is many orders of magnitude faster than any real melt's, and the glass has no hydrogen or pores, so a deposited film may be denser or lighter. This composition may crystallise or unmix when it is really melted.", "check_against_measurements": "None of these values has been checked against measurements.", "atoms_in_the_cell": {"O": 50, "Si": 16, "Sr": 12, "Ti": 3}, "shows_crystalline_order": false, "formation_energy_ev_per_atom": -3.134, "r2scan_gap_ev": 3.425, "hse06_gap_ev": 4.716, "relaxation": {"converged": true, "steps": 10, "energy_change_ev": -0.164, "largest_force_left_ev_per_angstrom": 0.051}, "structure_from_the_learned_potential": {"cubic_cell_side_angstrom": 10.667, "positions_angstrom": {"O": [[5.885, 8.106, 6.303], [3.702, 0.582, 9.405], [8.138, 9.595, 0.365], [0.512, 6.009, 3.132], [8.733, 0.872, 4.839], [9.013, 7.613, 9.051], [4.825, 5.69, 10.563], [6.063, 4.649, 1.909], [7.083, 5.756, 5.725], [10.64, 0.321, 9.875], [6.431, 0.761, 1.144], [3.602, 2.003, 3.765], [5.979, 6.94, 8.623], [9.781, 8.068, 1.69], [1.804, 10.445, 1.063], [8.516, 7.863, 6.425], [3.172, 8.851, 2.703], [6.86, 7.232, 0.487], [7.474, 5.094, 9.774], [1.266, 4.994, 0.649], [1.75, 7.701, 0.734], [6.291, 3.66, 7.304], [0.341, 5.883, 8.388], [1.965, 5.266, 5.662], [8.13, 2.837, 3.069], [10.053, 0.833, 1.756], [3.911, 6.457, 7.032], [3.58, 3.879, 1.649], [1.301, 2.263, 0.564], [10.494, 2.849, 4.651], [2.832, 7.681, 5.028], [0.868, 9.18, 4.166], [10.179, 3.708, 9.818], [2.376, 1.88, 6.197], [2.125, 3.755, 9.138], [0.138, 8.765, 7.173], [4.987, 1.399, 5.939], [3.117, 10.321, 4.966], [7.245, 7.859, 4.042], [8.71, 10.012, 8.106], [8.847, 4.78, 7.437], [7.981, 3.28, 5.517], [3.936, 9.104, 0.252], [9.828, 1.606, 7.656], [4.333, 5.568, 4.431], [6.037, 10.052, 9.469], [5.285, 3.074, 10.498], [8.032, 1.157, 9.658], [4.098, 8.703, 8.324], [9.532, 6.046, 0.369]], "Si": [[9.328, 8.533, 7.717], [0.528, 0.792, 0.69], [4.406, 9.839, 9.488], [8.94, 2.457, 4.391], [9.423, 0.656, 8.861], [4.995, 7.584, 7.537], [7.188, 7.397, 5.566], [7.508, 4.421, 6.621], [3.295, 6.153, 5.494], [6.326, 6.176, 10.003], [7.086, 0.057, 10.546], [2.458, 9.049, 4.201], [2.573, 9.008, 1.173], [1.073, 3.675, 10.369], [4.891, 4.266, 0.834], [3.536, 1.258, 5.218]], "Sr": [[3.959, 1.422, 1.201], [5.707, 3.51, 4.075], [5.437, 6.974, 2.626], [8.624, 9.992, 2.88], [1.818, 3.86, 3.394], [0.583, 3.602, 7.049], [0.205, 7.045, 5.346], [7.837, 3.119, 0.738], [0.398, 0.343, 5.825], [2.514, 6.3, 9.351], [4.165, 2.635, 8.209], [7.224, 1.209, 6.8]], "Ti": [[8.641, 7.79, 0.283], [0.339, 6.533, 1.485], [9.487, 5.408, 9.142]]}}, "structure_relaxed_by_dft": {"cubic_cell_side_angstrom": 10.667, "positions_angstrom": {"O": [[5.898, 8.117, 6.32], [3.681, 0.61, 9.39], [8.156, 9.561, 0.296], [0.438, 5.98, 3.1], [8.759, 0.85, 4.861], [9.059, 7.584, 9.05], [4.825, 5.643, 10.558], [6.115, 4.649, 1.909], [7.102, 5.758, 5.768], [10.634, 0.343, 9.849], [6.47, 0.688, 1.185], [3.608, 1.994, 3.756], [5.935, 6.967, 8.657], [9.763, 8.051, 1.67], [1.757, 10.438, 1.049], [8.53, 7.874, 6.449], [3.155, 8.918, 2.688], [6.856, 7.199, 0.506], [7.463, 5.091, 9.72], [1.25, 4.976, 0.664], [1.745, 7.692, 0.758], [6.283, 3.683, 7.335], [0.349, 5.859, 8.427], [1.967, 5.298, 5.643], [8.099, 2.75, 3.086], [10.047, 0.926, 1.721], [3.901, 6.487, 7.03], [3.61, 3.909, 1.704], [1.337, 2.255, 0.525], [10.476, 2.867, 4.651], [2.827, 7.7, 4.982], [0.847, 9.188, 4.157], [10.184, 3.677, 9.828], [2.373, 1.922, 6.178], [2.144, 3.791, 9.14], [0.173, 8.705, 7.172], [4.977, 1.412, 5.937], [3.076, 10.346, 4.972], [7.268, 7.856, 4.082], [8.755, 9.996, 8.096], [8.892, 4.781, 7.417], [7.959, 3.245, 5.545], [3.886, 9.112, 0.211], [9.79, 1.623, 7.652], [4.368, 5.599, 4.45], [6.008, 10.065, 9.487], [5.302, 3.033, 10.559], [8.016, 1.145, 9.664], [4.091, 8.768, 8.273], [9.516, 6.01, 0.356]], "Si": [[9.37, 8.518, 7.731], [0.518, 0.811, 0.656], [4.377, 9.872, 9.47], [8.936, 2.437, 4.409], [9.403, 0.668, 8.854], [4.983, 7.61, 7.543], [7.204, 7.392, 5.604], [7.519, 4.403, 6.647], [3.297, 6.188, 5.479], [6.319, 6.152, 10.008], [7.089, 0.035, 10.546], [2.439, 9.079, 4.191], [2.546, 9.025, 1.161], [1.084, 3.671, 10.358], [4.92, 4.251, 0.872], [3.53, 1.281, 5.219]], "Sr": [[3.953, 1.436, 1.225], [5.723, 3.471, 4.074], [5.495, 6.941, 2.669], [8.604, 10.104, 2.819], [1.803, 3.839, 3.379], [0.596, 3.6, 7.018], [0.184, 7.067, 5.298], [7.889, 3.127, 0.754], [0.409, 0.323, 5.856], [2.503, 6.305, 9.387], [4.191, 2.675, 8.217], [7.199, 1.154, 6.78]], "Ti": [[8.647, 7.755, 0.273], [0.323, 6.519, 1.475], [9.501, 5.371, 9.136]]}}, "run_times": ["a learned potential's quench at 7 K/ps in LAMMPS, 4 melts to a run, 4 runs (399 to 400 atoms): 2,406 to 3,253 s each on 4 vCPUs (AMD EPYC, Intel Xeon).", "a learned potential's quench of 6 small cells in LAMMPS (78 atoms): 177 s on 4 vCPUs (AMD EPYC).", "r²SCAN relaxation, 6 runs (78 to 81 atoms): 38 to 141 s each on 16 vCPUs (AMD EPYC, Intel Xeon).", "r²SCAN single point, 6 runs (78 to 81 atoms): 6 to 16 s each on 16 vCPUs (AMD EPYC, Intel Xeon).", "HSE06 single point, 6 runs (78 to 81 atoms): 12 to 34 s each on 16 vCPUs (AMD EPYC, Intel Xeon)."]}